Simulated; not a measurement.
{"material": "Fd-3m Ge(110) on Pbam PbZrO₃(001)", "family": "junctions of semiconductors and insulators", "design": {"substrate": "PbZrO3", "film": "Ge", "fit": 1}, "method": "One abrupt interface between two stoichiometric slabs in vacuum, at 0 K, with the film strained to the substrate. Indices are on the axes of each space group's standard setting. Each crystal was relaxed beforehand in r²SCAN+rVV10 in VASP. The learned potential PET-MAD ranked its faces and endings, and with D3 chose the arrangement, and but for magnetic metals and some other magnets set the film's thinning and inner displacements and each slab's far face, which DFT holds as they are. r²SCAN+rVV10 in our DFT code (PAW, 480 eV, dipole correction) relaxed up to 6 Å on each side of the interface, and the same atoms of each slab alone, for up to three pairs of endings. The values are those of the pair with the highest work of separation less the cost of its two cuts, which is the potential's less what the bare slabs gain in DFT. Band edges are those of the unstrained bulk crystals in HSE06, plus any spin–orbit shift from r²SCAN in VASP, lined up by the atoms' potentials in each slab's middle, and followed to the interface along any field there.", "check_against_measurements": {"summary": "The valence offsets were compared with published measurements on 103 pairs, whatever face was measured, and the conduction offsets on 40, many of them derived from measured gaps. They were 0.91 and 0.93 eV off (root mean square). Half of the valence offsets were within 0.38 eV, but 19 missed by over 1 eV, and the worst by 3.9 eV. Sorted afterwards, those with a face that is said to be made neutral by a partly filled plane, or with a warning of a field, did no better than predicting no change, and those with a gap of over 6 eV were about 1.2 eV off. The work and the dipole are unchecked. About a fifth of the library was added after this comparison: most of its magnets, ordered alloys and semimetals, every crystal of over 24 atoms, and those with Pr, Nd or a noble gas.", "properties": {"valence offset": {"bar": "missed, with a mean error in a change of 0.92 eV, against a bar of 0.35 and 1.76 for predicting no change", "least_change_taken_as_resolved": "0.95 eV"}, "conduction offset": {"bar": "missed, with a mean error in a change of 0.70 eV, against a bar of 0.35 and 1.42 for predicting no change", "least_change_taken_as_resolved": "0.95 eV"}}}, "known_limit": "Our DFT code often warns that a k-mesh, which is shifted off Γ, lacks the crystal's symmetry. For 107 bulk crystals with that warning, the HSE06 gaps were within 0.1 eV of VASP's. Its effect on the slabs is untested.", "warnings": ["Only those faces of PbZrO₃ that have small cells were tried, so it may have one of lower energy.", "Nothing tests how far the two crystals would react in time, or whether this interface could be grown. Other faces, endings or oxygen contents can give very different values."], "caution": "Some of these results are doubtful; see the notes after them.", "substrate": {"formula": "PbZrO3", "space_group": "Pbam", "lattice_lengths_A": [5.88, 11.804, 8.193], "face": "(001)", "cells_in_the_ending": 1, "outer_planes_before_relaxing": "O₄, Zr₄O₄ at 0.5 Å, Pb₄O₄ at 2.4 Å", "on_the_relaxed_bare_face": "each element's outermost atom lies at a depth of 0.0 Å for O, 0.4 Å for Zr and 2.2 Å for Pb", "hse06_gap_eV": 3.53, "r2scan_rvv10_gap_without_spin_orbit_coupling_eV": 3.12, "spin_orbit_coupling_included": true, "bare_ionisation_energy_eV": 5.81, "bare_electron_affinity_eV": 2.28}, "film": {"formula": "Ge", "space_group": "Fd-3m", "lattice_lengths_A": [5.658, 5.658, 5.658], "face": "(110)", "cells_in_the_ending": 1, "outer_planes_before_relaxing": "Ge₂, Ge₂ at 2.0 Å", "note": "The lattice lengths are the unstrained crystal's, and the bare levels the strained film's.", "hse06_gap_eV": 0.67, "r2scan_rvv10_gap_without_spin_orbit_coupling_eV": 0.44, "spin_orbit_coupling_included": true, "bare_ionisation_energy_eV": 4.79, "bare_electron_affinity_eV": 4.11}, "fit": "3 cells of Ge(110) on 1 of PbZrO₃(001), with [001] along [100], in 69.4 Å² and 192 atoms; the film is strained by +3.9% and −1.7% in the plane and −0.9% along its normal", "values": {"valence_offset_eV": 2.65, "conduction_offset_eV": -0.21, "work_of_separation_J_per_m2": 0.85, "shortest_distance_across_A": 1.88, "interface_dipole_eV": 1.62, "alignment": "straddling (type I), with the lower conduction edge in Ge and the higher valence edge in Ge"}, "standard_errors": {}, "definitions": {"valence_offset_eV": "The film's valence edge less the substrate's.", "conduction_offset_eV": "The film's conduction edge less the substrate's.", "work_of_separation_J_per_m2": "The energy to part the interface into two relaxed slabs, with the film still strained.", "shortest_distance_across_A": "The shortest distance between an atom of the substrate and one of the film.", "interface_dipole_eV": "How far joining raises the film's levels against the substrate's, from where a common vacuum level puts them."}, "search": ["the learned potential PET-MAD, with D3's dispersion, relaxed 30 placings of 3 pairs of endings, and has a work of separation of 0.93 J/m² for this one", "PbZrO₃ ends, before relaxing and in one cell of its face, in O₄, Zr₄O₄ at 0.5 Å, Pb₄O₄ at 2.4 Å", "Ge ends, before relaxing and in one cell of its face, in Ge₂, Ge₂ at 2.0 Å", "the far face of Ge, away from the interface, is capped with hydrogen, which the count of atoms includes"], "other_endings": ["in the same DFT with PbZrO₃ ending in Zr₄O₄, O₄ at 0.5 Å, Pb₄O₄ at 2.3 Å, which ranks 0.03 J/m² behind: valence offset +2.59 eV, conduction offset −0.28 eV, dipole +1.59 eV and work of separation 0.83 J/m², with a bare ionisation energy of 5.78 eV for PbZrO₃ and Ge–O nearest across (its joined cell's furthest atom, of O, moved 0.52 Å; less sure, for next to no gap in the joined cell)", "in the same DFT with PbZrO₃ ending in Pb₄O₄, Zr₄O₄ at 1.9 Å, O₄ at 2.3 Å, which ranks 0.28 J/m² behind: valence offset +2.48 eV, conduction offset −0.38 eV, dipole +1.89 eV and work of separation 0.58 J/m², with a bare ionisation energy of 5.37 eV for PbZrO₃ and Ge–O nearest across (its joined cell's furthest atom, of Ge, moved 0.53 Å)"], "bonding": "shortest distance across 1.88 Å (Ge–O, the film's atom first); contacts within 1.17 times their covalent radii and 0.7 Å of both atoms' shortest: Ge–O 2.9 per nm² at 1.88–1.89 Å, Ge–Zr 5.8 per nm² at 2.91–3.06 Å", "structure": {"cell_A": [[5.88, 0.0, 0.0], [0.0, 11.804, 0.0], [0.0, 0.0, 60.48]], "symbols": "Pb Pb Pb Pb O O O O O O O O Zr Zr Zr Zr O O O O Pb Pb Pb Pb O O O O O O O O Zr Zr Zr Zr O O O O Pb Pb Pb Pb O O O O O O O O Zr Zr Zr Zr O O O O Pb Pb Pb Pb O O O O O O O O Zr Zr Zr Zr O O O O Pb Pb Pb Pb O O O O O O O O Zr Zr Zr Zr O O O O Pb Pb Pb Pb O O O O O O O O Zr Zr Zr Zr O O O O Ge Ge Ge Ge Ge Ge Ge Ge Ge Ge Ge Ge Ge Ge Ge Ge Ge Ge Ge Ge Ge Ge H H Ge Ge Ge Ge Ge Ge Ge Ge Ge Ge Ge Ge Ge Ge Ge Ge Ge Ge Ge Ge Ge Ge H H Ge Ge Ge Ge Ge Ge Ge Ge Ge Ge Ge Ge Ge Ge Ge Ge Ge Ge Ge Ge Ge Ge H H", "substrate_atoms": 120, "positions_from_the_learned_potential_A": [[0.82, 1.59, 7.06], [4.79, 10.03, 7.39], [3.76, 4.32, 7.05], [1.85, 7.67, 7.4], [1.24, 9.85, 7.36], [4.61, 2.26, 7.52], [4.18, 7.85, 7.36], [1.67, 3.64, 7.52], [0.28, 0.32, 8.95], [3.23, 5.58, 8.95], [0.26, 6.09, 9.19], [3.19, 11.62, 9.19], [4.49, 7.27, 9.32], [1.43, 4.41, 9.46], [4.36, 1.49, 9.46], [1.54, 10.44, 9.32], [5.47, 9.19, 9.46], [0.03, 3.01, 9.96], [2.97, 2.89, 9.97], [2.53, 8.52, 9.46], [1.24, 1.54, 11.45], [4.63, 10.25, 11.46], [4.18, 4.36, 11.45], [1.69, 7.46, 11.46], [1.18, 10.56, 11.39], [4.71, 1.02, 11.47], [4.12, 7.15, 11.39], [1.77, 4.88, 11.47], [0.18, 2.82, 13.23], [5.7, 8.99, 13.23], [2.76, 8.72, 13.23], [3.12, 3.09, 13.23], [1.42, 4.43, 13.5], [4.46, 7.37, 13.5], [1.52, 10.34, 13.5], [4.36, 1.47, 13.5], [0.0, 5.9, 13.68], [2.94, 0.0, 13.68], [0.0, 0.0, 13.88], [2.94, 5.9, 13.88], [1.19, 1.45, 15.54], [4.69, 10.35, 15.54], [4.13, 4.45, 15.54], [1.75, 7.35, 15.54], [1.32, 9.95, 15.54], [4.56, 1.86, 15.54], [4.26, 7.76, 15.54], [1.62, 4.04, 15.54], [0.0, 0.0, 17.2], [2.94, 5.9, 17.2], [0.0, 5.9, 17.41], [2.94, 0.0, 17.41], [4.46, 7.37, 17.59], [1.42, 4.43, 17.59], [4.36, 1.47, 17.59], [1.52, 10.34, 17.59], [5.7, 8.99, 17.85], [0.18, 2.82, 17.85], [3.12, 3.09, 17.85], [2.76, 8.72, 17.85], [1.23, 1.52, 19.64], [4.65, 10.28, 19.64], [4.17, 4.38, 19.64], [1.71, 7.42, 19.64], [1.18, 10.69, 19.64], [4.7, 1.11, 19.64], [4.12, 7.01, 19.64], [1.76, 4.79, 19.64], [0.18, 2.82, 21.42], [5.7, 8.99, 21.42], [2.76, 8.72, 21.42], [3.12, 3.09, 21.42], [1.42, 4.43, 21.69], [4.46, 7.37, 21.69], [1.52, 10.34, 21.69], [4.36, 1.47, 21.69], [0.0, 5.9, 21.87], [2.94, 0.0, 21.87], [0.0, 0.0, 22.08], [2.94, 5.9, 22.08], [1.19, 1.45, 23.73], [4.69, 10.35, 23.73], [4.13, 4.45, 23.73], [1.75, 7.35, 23.73], [1.32, 9.95, 23.73], [4.56, 1.86, 23.73], [4.26, 7.76, 23.73], [1.62, 4.04, 23.73], [0.0, 0.0, 25.39], [2.94, 5.9, 25.39], [5.87, 5.9, 25.61], [2.95, 11.8, 25.61], [4.44, 7.38, 25.78], [1.43, 4.44, 25.77], [4.38, 1.48, 25.78], [1.51, 10.35, 25.77], [5.72, 8.96, 26.05], [0.16, 2.85, 26.05], [3.1, 3.06, 26.06], [2.78, 8.75, 26.04], [1.34, 1.58, 27.81], [4.57, 10.3, 27.81], [4.24, 4.4, 27.82], [1.6, 7.48, 27.81], [1.15, 10.7, 27.86], [4.74, 1.05, 27.83], [4.08, 6.96, 27.83], [1.79, 4.81, 27.86], [0.17, 2.83, 29.42], [5.74, 8.93, 29.5], [2.77, 8.73, 29.42], [3.08, 3.03, 29.48], [1.38, 4.47, 29.82], [4.47, 7.43, 29.79], [1.56, 10.37, 29.82], [4.35, 1.53, 29.79], [5.87, 5.92, 29.73], [2.94, 0.02, 29.73], [5.87, 11.68, 30.65], [2.95, 5.77, 30.65], [5.12, 3.81, 52.14], [3.7, 1.85, 52.14], [2.2, 1.84, 50.21], [0.73, 3.81, 50.21], [5.15, 3.81, 48.23], [3.67, 1.84, 48.23], [2.2, 1.84, 46.25], [0.73, 3.81, 46.25], [5.14, 3.81, 44.27], [3.67, 1.84, 44.27], [2.2, 1.84, 42.29], [0.73, 3.81, 42.29], [5.14, 3.81, 40.31], [3.67, 1.84, 40.31], [2.2, 1.84, 38.32], [0.73, 3.81, 38.32], [5.11, 3.81, 36.37], [3.65, 1.83, 36.34], [2.2, 1.86, 34.34], [0.69, 3.81, 34.41], [5.45, 3.84, 32.24], [3.89, 1.95, 32.59], [0.09, 3.81, 53.42], [2.84, 1.84, 53.43], [5.12, 7.75, 52.14], [3.7, 5.78, 52.14], [2.2, 5.78, 50.21], [0.73, 7.75, 50.21], [5.15, 7.74, 48.23], [3.67, 5.78, 48.23], [2.2, 5.78, 46.25], [0.73, 7.74, 46.25], [5.14, 7.74, 44.27], [3.67, 5.77, 44.27], [2.2, 5.78, 42.29], [0.73, 7.74, 42.29], [5.14, 7.74, 40.31], [3.67, 5.77, 40.31], [2.2, 5.78, 38.32], [0.73, 7.74, 38.32], [5.16, 7.73, 36.34], [3.64, 5.79, 36.3], [2.17, 5.75, 34.3], [0.73, 7.76, 34.34], [4.9, 7.85, 32.61], [3.74, 5.66, 32.36], [0.09, 7.75, 53.42], [2.84, 5.78, 53.43], [5.12, 11.68, 52.14], [3.7, 9.72, 52.14], [2.2, 9.71, 50.21], [0.73, 11.68, 50.21], [5.15, 11.68, 48.23], [3.67, 9.71, 48.23], [2.2, 9.71, 46.25], [0.73, 11.68, 46.25], [5.14, 11.68, 44.27], [3.67, 9.71, 44.27], [2.2, 9.71, 42.29], [0.73, 11.68, 42.29], [5.14, 11.68, 40.31], [3.67, 9.71, 40.31], [2.2, 9.71, 38.32], [0.73, 11.68, 38.32], [5.17, 11.69, 36.3], [3.7, 9.71, 36.37], [2.25, 9.71, 34.4], [0.77, 11.66, 34.3], [5.08, 11.57, 32.36], [3.38, 9.76, 32.24], [0.09, 11.68, 53.42], [2.84, 9.71, 53.43]], "relaxed_positions_A": [[0.82, 1.59, 7.06], [4.79, 10.03, 7.39], [3.76, 4.32, 7.05], [1.85, 7.67, 7.4], [1.24, 9.85, 7.36], [4.61, 2.26, 7.52], [4.18, 7.85, 7.36], [1.67, 3.64, 7.52], [0.28, 0.32, 8.95], [3.23, 5.58, 8.95], [0.26, 6.09, 9.19], [3.19, 11.62, 9.19], [4.49, 7.27, 9.32], [1.43, 4.41, 9.46], [4.36, 1.49, 9.46], [1.54, 10.44, 9.32], [5.47, 9.19, 9.46], [0.03, 3.01, 9.96], [2.97, 2.89, 9.97], [2.53, 8.52, 9.46], [1.24, 1.54, 11.45], [4.63, 10.25, 11.46], [4.18, 4.36, 11.45], [1.69, 7.46, 11.46], [1.18, 10.56, 11.39], [4.71, 1.02, 11.47], [4.12, 7.15, 11.39], [1.77, 4.88, 11.47], [0.18, 2.82, 13.23], [5.7, 8.99, 13.23], [2.76, 8.72, 13.23], [3.12, 3.09, 13.23], [1.42, 4.43, 13.5], [4.46, 7.37, 13.5], [1.52, 10.34, 13.5], [4.36, 1.47, 13.5], [0.0, 5.9, 13.68], [2.94, 0.0, 13.68], [0.0, 0.0, 13.88], [2.94, 5.9, 13.88], [1.19, 1.45, 15.54], [4.69, 10.35, 15.54], [4.13, 4.45, 15.54], [1.75, 7.35, 15.54], [1.32, 9.95, 15.54], [4.56, 1.86, 15.54], [4.26, 7.76, 15.54], [1.62, 4.04, 15.54], [0.0, 0.0, 17.2], [2.94, 5.9, 17.2], [0.0, 5.9, 17.41], [2.94, 0.0, 17.41], [4.46, 7.37, 17.59], [1.42, 4.43, 17.59], [4.36, 1.47, 17.59], [1.52, 10.34, 17.59], [5.7, 8.99, 17.85], [0.18, 2.82, 17.85], [3.12, 3.09, 17.85], [2.76, 8.72, 17.85], [1.23, 1.52, 19.64], [4.65, 10.28, 19.64], [4.17, 4.38, 19.64], [1.71, 7.42, 19.64], [1.18, 10.69, 19.64], [4.7, 1.11, 19.64], [4.12, 7.01, 19.64], [1.76, 4.79, 19.64], [0.18, 2.82, 21.42], [5.7, 8.99, 21.42], [2.76, 8.72, 21.42], [3.12, 3.09, 21.42], [1.42, 4.43, 21.69], [4.46, 7.37, 21.69], [1.52, 10.34, 21.69], [4.36, 1.47, 21.69], [0.0, 5.9, 21.87], [2.94, 0.0, 21.87], [0.0, 0.0, 22.08], [2.94, 5.9, 22.08], [1.19, 1.45, 23.73], [4.69, 10.35, 23.73], [4.13, 4.45, 23.73], [1.75, 7.35, 23.73], [1.32, 9.95, 23.73], [4.56, 1.86, 23.73], [4.26, 7.76, 23.73], [1.62, 4.04, 23.73], [0.0, 0.0, 25.39], [2.94, 5.9, 25.39], [5.87, 5.9, 25.6], [2.95, 11.8, 25.6], [4.44, 7.37, 25.78], [1.43, 4.44, 25.78], [4.38, 1.47, 25.78], [1.51, 10.34, 25.78], [5.71, 8.97, 26.05], [0.17, 2.85, 26.04], [3.11, 3.06, 26.05], [2.77, 8.75, 26.04], [1.37, 1.56, 27.81], [4.56, 10.28, 27.83], [4.26, 4.38, 27.83], [1.57, 7.47, 27.81], [1.15, 10.71, 27.86], [4.75, 1.04, 27.82], [4.07, 6.95, 27.83], [1.79, 4.81, 27.86], [0.17, 2.84, 29.39], [5.75, 8.92, 29.51], [2.77, 8.74, 29.39], [3.07, 3.02, 29.49], [1.39, 4.45, 29.83], [4.46, 7.4, 29.77], [1.55, 10.35, 29.83], [4.36, 1.5, 29.77], [5.9, 5.94, 29.72], [2.92, 0.03, 29.71], [5.84, 11.7, 30.64], [2.98, 5.79, 30.64], [5.12, 3.83, 52.13], [3.71, 1.86, 52.13], [2.21, 1.86, 50.2], [0.74, 3.82, 50.2], [5.15, 3.82, 48.22], [3.68, 1.85, 48.22], [2.21, 1.85, 46.24], [0.74, 3.82, 46.24], [5.15, 3.82, 44.26], [3.68, 1.85, 44.26], [2.21, 1.85, 42.28], [0.74, 3.82, 42.28], [5.15, 3.82, 40.3], [3.68, 1.85, 40.3], [2.21, 1.85, 38.31], [0.74, 3.82, 38.31], [5.13, 3.81, 36.35], [3.67, 1.84, 36.34], [2.22, 1.88, 34.33], [0.7, 3.81, 34.4], [5.46, 3.86, 32.23], [3.95, 1.96, 32.62], [0.1, 3.82, 53.41], [2.85, 1.86, 53.42], [5.12, 7.76, 52.13], [3.71, 5.79, 52.13], [2.21, 5.79, 50.2], [0.74, 7.76, 50.2], [5.15, 7.76, 48.22], [3.68, 5.79, 48.22], [2.21, 5.79, 46.24], [0.74, 7.75, 46.24], [5.15, 7.76, 44.26], [3.68, 5.79, 44.26], [2.21, 5.79, 42.28], [0.74, 7.75, 42.28], [5.15, 7.76, 40.3], [3.68, 5.79, 40.3], [2.21, 5.79, 38.31], [0.74, 7.75, 38.31], [5.16, 7.74, 36.34], [3.66, 5.8, 36.29], [2.17, 5.78, 34.28], [0.72, 7.78, 34.33], [4.85, 7.86, 32.64], [3.76, 5.66, 32.36], [0.1, 7.76, 53.41], [2.85, 5.79, 53.42], [5.12, 11.7, 52.13], [3.71, 9.73, 52.13], [2.21, 9.72, 50.2], [0.74, 11.69, 50.2], [5.15, 11.69, 48.22], [3.68, 9.72, 48.22], [2.21, 9.72, 46.24], [0.74, 11.69, 46.24], [5.15, 11.69, 44.26], [3.68, 9.72, 44.26], [2.21, 9.72, 42.28], [0.74, 11.69, 42.28], [5.15, 11.69, 40.3], [3.68, 9.72, 40.3], [2.21, 9.72, 38.31], [0.74, 11.69, 38.31], [5.17, 11.7, 36.29], [3.7, 9.72, 36.35], [2.24, 9.71, 34.4], [0.78, 11.68, 34.28], [5.07, 11.57, 32.36], [3.36, 9.77, 32.22], [0.1, 11.69, 53.41], [2.85, 9.73, 53.42]], "largest_force_eV_per_A": 0.027}, "notes_on_the_results": {"warnings": ["The joined cell has next to no gap in r²SCAN, so the offsets depend on how the states there are filled."]}, "run_times": ["structure search with the learned potential PET-MAD and D3 (192 atoms): 772 s on 16 vCPUs (AMD EPYC).", "r²SCAN+rVV10 potentials and edges of a bulk crystal in our DFT code, 2 runs (2 to 40 atoms): 3 to 16 s each on 16 vCPUs (AMD EPYC, Intel Xeon).", "HSE06 band edges of a bulk crystal in our DFT code (40 atoms): 50 s on 60 vCPUs (AMD EPYC).", "HSE06 band edges of a bulk crystal in our DFT code (2 atoms): 4 s on 16 vCPUs (AMD EPYC).", "r²SCAN+rVV10 relaxation of a slab in our DFT code, 7 runs (72 to 192 atoms): 108 to 1,419 s each on 16 vCPUs (AMD EPYC, Intel Xeon).", "r²SCAN+rVV10 single point of a slab in our DFT code, 7 runs (72 to 192 atoms): 35 to 472 s each on 16 vCPUs (AMD EPYC, Intel Xeon)."]}